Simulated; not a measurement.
{"formula": "ScCmO3", "space_group": "Pnma", "property": "magnetic ground state among collinear orders", "method": {"name": "r²SCAN", "program": "dft", "known_error": "On compounds of Ce, Yb and the actinides in our tests, it told rightly whether a magnet has a net moment or is an antiferromagnet in 29 of 41, and gave moments to 30 of 43 that have no magnetic order."}, "notes": ["The moments are spins alone, and a site's is that within a sphere whose radius is about 0.4 of its atom's shortest bond.", "The values with spin–orbit coupling rest on a further run, with no atom moved and the spins started along c. All the others leave it out.", "Nearly all the compounds of Cm from which the hull is built are copies of like elements' compounds, so a missing competing phase is likelier than usual.", "The gap in r²SCAN is typically 20 to 30% too narrow, by our tests.", "With spin–orbit coupling a gap in r²SCAN is usually too narrow, so it needn't be nearer the real one than the gap without."], "caution": "Some of these results are doubtful; see the notes after them.", "values": {"magnetic_order": "antiferromagnetic", "kind_of_order_is_decided_in_this_method": true, "net_moment_μB_per_formula_unit": 0.0, "site_moments_μB": {"Cm": [6.35, -6.35]}, "with_spin_orbit": {"sizes_of_spin_moments_μB": {"Cm": 6.17}}, "without_it_on_the_same_k_points": {"sizes_of_spin_moments_μB": {"Cm": 6.35}}, "list_of_orders": [{"order": "the ground state's order (spins opposed in all of the Cm–Cm pairs at 3.88 Å, all at 4.06 Å, all at 4.14 Å and none at 5.36 Å)", "energy_meV_per_magnetic_atom": -11.8}, {"order": "spins opposed in all of the Cm–Cm pairs at 3.88 Å, half at 4.06 Å, all at 4.14 Å and half at 5.36 Å", "energy_meV_per_magnetic_atom": -9.6}, {"order": "spins opposed in half of the Cm–Cm pairs at 3.88 Å, all at 4.06 Å, half at 4.14 Å and half at 5.36 Å", "energy_meV_per_magnetic_atom": -7.7}, {"order": "spins opposed in all of the Cm–Cm pairs at 3.88 Å, none at 4.06 Å, all at 4.14 Å and all at 5.36 Å", "energy_meV_per_magnetic_atom": -7.5}, {"order": "parallel spins", "energy_meV_per_magnetic_atom": 0}]}, "structure": {"cell": {"a": 5.784, "b": 8.006, "c": 5.545}, "sites": [["Sc", "4a", 0, 0, 0], ["Cm", "4c", 0.0568, 0.25, 0.4832], ["O", "4c", 0.457, 0.25, 0.6143], ["O", "8d", 0.1982, 0.56, 0.6965]], "relaxed_in": "r²SCAN", "starting_structure": "a guess, made by putting other elements into another crystal's structure, with its cell estimated from like compounds, by learned potentials and a fit to DFT's volumes"}, "ground_state": {"method": "r²SCAN", "program": "dft", "energy_above_hull_meV_per_atom": 0}, "notes_on_the_results": {"notes": ["By their coarse meshes of k-points, the list's energies can be several meV off.", "Spins are opposed in all of the Cm–Cm pairs at 3.88 Å and in all at 4.06 Å. The spins form alternating (110) layers, 2.3 Å apart. The pairs that O bridges at over 140° are Cm–O–Cm at 5.36 Å (155°), all parallel.", "This is the lowest state found from 14 collinear starts. The list's distances and energies, per Cm, are from rougher runs with fewer k-points, on the structure relaxed from parallel spins. With the full k-points, and relaxed only where that promised a gain, this state lies 11.7 meV per Cm below parallel spins. Relaxing this order promised next to no gain, so its structure is the one to which the parallel start relaxed. The list leaves out further states, from −6.8 up."]}}